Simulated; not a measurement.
{"material": "I4/mmm OsAl₂(001) on Ia-3 La₂O₃(110)", "family": "junctions of semiconductors and insulators", "design": {"substrate": "La2O3 Ia-3", "film": "OsAl2", "fit": 1}, "method": "One abrupt interface between two stoichiometric slabs in vacuum, at 0 K, with the film strained to the substrate. Indices are on the axes of each space group's standard setting. Each crystal was relaxed beforehand in r²SCAN+rVV10 in VASP. The learned potential PET-MAD ranked its faces and endings, and with D3 chose the arrangement, and but for magnetic metals and some other magnets set the film's thinning and inner displacements and each slab's far face, which DFT holds as they are. r²SCAN+rVV10 in our DFT code (PAW, 480 eV, dipole correction) relaxed up to 6 Å on each side of the interface, and the same atoms of each slab alone, for up to three pairs of endings. The values are those of the pair with the highest work of separation less the cost of its two cuts, which is the potential's less what the bare slabs gain in DFT. Band edges are those of the unstrained bulk crystals in HSE06, plus any spin–orbit shift from r²SCAN in VASP, lined up by the atoms' potentials in each slab's middle, and followed to the interface along any field there.", "check_against_measurements": {"summary": "The valence offsets were compared with published measurements on 103 pairs, whatever face was measured, and the conduction offsets on 40, many of them derived from measured gaps. They were 0.91 and 0.93 eV off (root mean square). Half of the valence offsets were within 0.38 eV, but 19 missed by over 1 eV, and the worst by 3.9 eV. Sorted afterwards, those with a face that is said to be made neutral by a partly filled plane, or with a warning of a field, did no better than predicting no change, and those with a gap of over 6 eV were about 1.2 eV off. The work and the dipole are unchecked. About a fifth of the library was added after this comparison: most of its magnets, ordered alloys and semimetals, every crystal of over 24 atoms, and those with Pr, Nd or a noble gas.", "properties": {"valence offset": {"bar": "missed, with a mean error in a change of 0.92 eV, against a bar of 0.35 and 1.76 for predicting no change", "least_change_taken_as_resolved": "0.95 eV"}, "conduction offset": {"bar": "missed, with a mean error in a change of 0.70 eV, against a bar of 0.35 and 1.42 for predicting no change", "least_change_taken_as_resolved": "0.95 eV"}}}, "known_limit": "Our DFT code often warns that a k-mesh, which is shifted off Γ, lacks the crystal's symmetry. For 107 bulk crystals with that warning, the HSE06 gaps were within 0.1 eV of VASP's. Its effect on the slabs is untested.", "warnings": ["Only those faces of La₂O₃ that have small cells were tried, so it may have one of lower energy.", "Nothing tests how far the two crystals would react in time, or whether this interface could be grown. Other faces, endings or oxygen contents can give very different values."], "caution": "Some of these results are doubtful; see the notes after them.", "substrate": {"formula": "La2O3", "space_group": "Ia-3", "lattice_lengths_A": [11.335, 11.335, 11.335], "face": "(110)", "cells_in_the_ending": 1, "outer_planes_before_relaxing": "La₃O₄, LaO₂ at 0.4 Å, LaO₃ at 2.0 Å, La₃O₃ at 2.4 Å", "on_the_relaxed_bare_face": "each element's outermost atom lies at a depth of 0.0 Å for La and 0.0 Å for O", "hse06_gap_eV": 4.91, "r2scan_rvv10_gap_without_spin_orbit_coupling_eV": 3.78, "spin_orbit_coupling_included": true, "bare_ionisation_energy_eV": 5.04, "bare_electron_affinity_eV": 0.13}, "film": {"formula": "OsAl2", "space_group": "I4/mmm", "lattice_lengths_A": [3.149, 3.149, 8.285], "face": "(001)", "cells_in_the_ending": 1, "outer_planes_before_relaxing": "Al, Os at 1.3 Å, Al at 2.7 Å", "on_the_relaxed_bare_face": "each element's outermost atom lies at a depth of 0.0 Å for Al and 1.3 Å for Os", "note": "The lattice lengths are the unstrained crystal's, and the bare levels the strained film's.", "hse06_gap_eV": 1.03, "r2scan_rvv10_gap_without_spin_orbit_coupling_eV": 0.5, "spin_orbit_coupling_included": true, "bare_ionisation_energy_eV": 3.96, "bare_electron_affinity_eV": 2.93}, "fit": "9 cells of OsAl₂(001) on 1 of La₂O₃(110), with [3-10] along [1-1-1], in 90.8 Å² and 262 atoms; the film is strained by +3.9% and −2.0% in the plane and −0.3% along its normal", "values": {"valence_offset_eV": 3.45, "conduction_offset_eV": -0.43, "work_of_separation_J_per_m2": 1.47, "shortest_distance_across_A": 1.79, "interface_dipole_eV": 2.37, "alignment": "straddling (type I), with the lower conduction edge in OsAl₂ and the higher valence edge in OsAl₂"}, "standard_errors": {"work_of_separation_J_per_m2": 0.01, "valence_offset_eV": 0.02, "conduction_offset_eV": 0.02, "interface_dipole_eV": 0.08}, "definitions": {"valence_offset_eV": "The film's valence edge less the substrate's.", "conduction_offset_eV": "The film's conduction edge less the substrate's.", "work_of_separation_J_per_m2": "The energy to part the interface into two relaxed slabs, with the film still strained.", "shortest_distance_across_A": "The shortest distance between an atom of the substrate and one of the film.", "interface_dipole_eV": "How far joining raises the film's levels against the substrate's, from where a common vacuum level puts them.", "standard_errors": "Rough allowances for tied endings, a field in a slab, charge in r²SCAN's bands or a semimetal's gap on the k-mesh. They aren't statistical, and leave out the method's own error."}, "search": ["the learned potential PET-MAD, with D3's dispersion, relaxed 32 placings of 2 pairs of endings, and has a work of separation of 1.53 J/m² for this one", "La₂O₃ ends, before relaxing and in one cell of its face, in La₃O₄, LaO₂ at 0.4 Å, LaO₃ at 2.0 Å, La₃O₃ at 2.4 Å", "OsAl₂ ends, before relaxing and in one cell of its face, in Al, Os at 1.3 Å, Al at 2.7 Å"], "other_endings": ["in the same DFT with La₂O₃ ending in LaO₃, La₃O₃ at 0.4 Å, La₃O₄ at 2.2 Å, LaO₂ at 2.5 Å, which ranks 0.03 J/m² behind: valence offset +3.41 eV, conduction offset −0.47 eV, dipole +2.20 eV and work of separation 1.44 J/m², with a bare ionisation energy of 5.17 eV for La₂O₃ and Al–O nearest across (its joined cell's furthest atom, of O, moved 0.88 Å; less sure, for next to no gap in the joined cell and states deep in a bare slab's gap)", "another pair of endings ties with the first, in this ranking or in the potential's alone, so its values could have come first"], "bonding": "shortest distance across 1.79 Å (Al–O, the film's atom first); contacts within 1.17 times their covalent radii and 0.7 Å of both atoms' shortest: Al–O 5.5 per nm² at 1.79–1.85 Å, Al–La 4.4 per nm² at 2.96–3.65 Å, Os–La 2.2 per nm² at 3.67–3.81 Å", "structure": {"cell_A": [[9.816, 0.0, 0.0], [-3.272, 9.255, 0.0], [0.0, 0.0, 57.6]], "symbols": "O La O O La La O O La O La O O O La La O O O La O La O O La La O O La O La O O O La La O O O La O La O O La La O O La O La O O O La La O O O La O La O O La La O O La O La O O O La La O O O La O La O O La La O O La O La O O O La La O O O La Al Os Al Al Os Al Al Os Al Al Os Al Al Os Al Al Os Al Al Os Al Al Os Al Al Os Al Al Os Al Al Os Al Al Os Al Al Os Al Al Os Al Al Os Al Al Os Al Al Os Al Al Os Al Al Os Al Al Os Al Al Os Al Al Os Al Al Os Al Al Os Al Al Os Al Al Os Al Al Os Al Al Os Al Al Os Al Al Os Al Al Os Al Al Os Al Al Os Al Al Os Al Al Os Al Al Os Al Al Os Al Al Os Al Al Os Al Al Os Al Al Os Al Al Os Al Al Os Al Al Os Al Al Os Al Al Os Al Al Os Al Al Os Al Al Os Al Al Os Al Al Os Al Al Os Al Al Os Al Al Os Al", "substrate_atoms": 100, "positions_from_the_learned_potential_A": [[0.89, 4.56, 7.05], [4.71, 0.27, 7.11], [4.1, 2.51, 7.12], [7.11, 6.4, 7.25], [1.66, 2.4, 7.34], [4.95, 6.99, 7.31], [2.65, 7.5, 7.33], [-0.66, 2.12, 7.59], [-1.37, 4.48, 7.5], [2.57, 0.05, 7.66], [1.82, 5.77, 8.83], [5.63, 8.33, 8.99], [5.63, 0.94, 9.08], [4.32, 5.66, 9.04], [4.75, 3.27, 9.22], [-1.8, 7.83, 9.12], [7.13, 3.61, 9.31], [2.26, 3.37, 9.36], [-0.55, 5.78, 9.31], [8.03, 1.32, 9.43], [-0.79, 9.17, 10.91], [4.72, 7.08, 11.01], [2.24, 6.9, 10.97], [-0.53, 2.46, 11.13], [-1.62, 4.64, 11.21], [4.9, 0.01, 11.21], [7.09, 6.81, 11.26], [4.31, 2.36, 11.42], [1.83, 2.19, 11.42], [7.34, 0.05, 11.51], [-1.45, 7.97, 12.96], [7.1, 3.46, 13.04], [4.31, 5.95, 13.05], [-0.55, 5.64, 13.12], [1.82, 6.05, 13.19], [8.37, 1.42, 13.19], [2.23, 3.67, 13.26], [0.9, 8.36, 13.34], [0.9, 0.9, 13.35], [4.72, 3.6, 13.42], [4.17, 9.25, 14.9], [7.99, 4.76, 14.97], [-2.49, 7.17, 14.99], [4.06, 2.02, 15.11], [4.91, 6.94, 15.2], [1.64, 2.31, 15.2], [-0.78, 2.61, 15.29], [2.49, 6.72, 15.41], [1.82, 9.12, 15.42], [5.65, 4.64, 15.5], [8.37, 1.02, 16.97], [2.38, 3.73, 17.04], [-0.9, 5.52, 17.06], [1.04, 0.95, 17.13], [-1.82, 7.83, 17.2], [4.72, 3.21, 17.2], [0.55, 8.24, 17.27], [5.5, 7.94, 17.34], [5.99, 1.17, 17.36], [1.45, 5.92, 17.43], [5.76, 4.56, 18.9], [1.45, 2.45, 18.98], [8.77, 2.27, 18.99], [2.72, 7.07, 19.11], [4.91, 0.0, 19.2], [-1.64, 4.63, 19.2], [3.82, 2.18, 19.29], [-2.23, 6.98, 19.41], [5.09, 6.81, 19.43], [0.78, 4.7, 19.5], [5.11, 3.33, 21.04], [0.56, 8.08, 21.09], [0.95, 1.29, 21.04], [5.93, 1.01, 21.18], [8.31, 1.36, 21.1], [1.82, 6.02, 21.17], [5.48, 8.23, 21.37], [7.5, 3.75, 21.3], [4.21, 5.53, 21.48], [-1.85, 8.23, 21.35], [0.8, 4.7, 22.89], [4.61, 0.1, 22.95], [3.75, 2.46, 22.82], [7.33, 6.65, 23.15], [1.42, 2.31, 23.22], [4.93, 6.86, 23.27], [2.63, 7.37, 23.24], [8.93, 2.03, 23.3], [8.19, 4.41, 23.41], [2.29, 0.04, 23.38], [1.87, 5.76, 24.84], [5.78, 8.58, 25.42], [5.29, 0.98, 25.44], [4.22, 5.38, 25.34], [4.4, 3.08, 24.99], [-1.81, 7.96, 25.04], [6.43, 3.15, 23.99], [1.79, 3.47, 25.38], [0.05, 6.8, 25.56], [7.58, 1.13, 24.96], [6.21, 3.66, 50.55], [4.21, 4.68, 49.24], [6.21, 3.66, 47.92], [4.2, 4.69, 46.47], [6.2, 3.66, 45.17], [4.2, 4.68, 43.83], [6.2, 3.66, 42.38], [4.2, 4.68, 41.04], [6.2, 3.66, 39.7], [4.2, 4.68, 38.25], [6.2, 3.66, 36.91], [4.2, 4.68, 35.57], [6.2, 3.66, 34.12], [4.2, 4.68, 32.78], [6.19, 3.66, 31.45], [4.19, 4.68, 29.92], [6.17, 3.65, 28.63], [4.28, 5.15, 27.18], [3.3, 2.63, 50.55], [1.3, 3.66, 49.24], [3.3, 2.63, 47.92], [1.3, 3.66, 46.47], [3.29, 2.63, 45.17], [1.29, 3.66, 43.83], [3.29, 2.63, 42.38], [1.3, 3.66, 41.04], [3.29, 2.63, 39.7], [1.29, 3.66, 38.25], [3.29, 2.63, 36.91], [1.29, 3.66, 35.57], [3.29, 2.63, 34.12], [1.3, 3.66, 32.78], [3.3, 2.64, 31.45], [1.33, 3.64, 29.92], [3.35, 2.61, 28.66], [1.41, 3.49, 27.16], [0.39, 1.6, 50.55], [8.21, 2.63, 49.24], [0.39, 1.6, 47.92], [8.2, 2.63, 46.47], [0.39, 1.6, 45.17], [8.2, 2.63, 43.83], [0.39, 1.6, 42.38], [8.2, 2.63, 41.04], [0.39, 1.6, 39.7], [8.2, 2.63, 38.25], [0.39, 1.6, 36.91], [8.2, 2.63, 35.57], [0.39, 1.6, 34.12], [8.2, 2.63, 32.78], [0.38, 1.62, 31.46], [8.18, 2.64, 29.97], [0.38, 1.6, 28.69], [8.26, 2.77, 27.35], [5.12, 6.74, 50.55], [3.12, 7.77, 49.24], [5.12, 6.74, 47.92], [3.11, 7.77, 46.47], [5.11, 6.74, 45.17], [3.11, 7.77, 43.83], [5.11, 6.74, 42.38], [3.11, 7.77, 41.04], [5.11, 6.74, 39.7], [3.11, 7.77, 38.25], [5.11, 6.74, 36.91], [3.11, 7.77, 35.57], [5.11, 6.74, 34.12], [3.11, 7.77, 32.78], [5.12, 6.73, 31.46], [3.11, 7.76, 30.05], [5.13, 6.78, 28.82], [3.09, 7.79, 27.46], [2.21, 5.71, 50.55], [0.21, 6.74, 49.24], [2.21, 5.71, 47.92], [0.21, 6.74, 46.47], [2.2, 5.71, 45.17], [0.2, 6.74, 43.83], [2.2, 5.71, 42.38], [0.2, 6.74, 41.04], [2.2, 5.71, 39.7], [0.2, 6.74, 38.25], [2.2, 5.71, 36.91], [0.2, 6.74, 35.57], [2.2, 5.71, 34.12], [0.2, 6.74, 32.78], [2.21, 5.68, 31.46], [0.2, 6.73, 30.02], [2.19, 5.71, 28.64], [0.16, 6.76, 27.35], [-0.7, 4.69, 50.55], [7.12, 5.71, 49.24], [-0.7, 4.69, 47.92], [7.11, 5.71, 46.47], [-0.7, 4.68, 45.17], [7.11, 5.71, 43.83], [-0.71, 4.68, 42.38], [7.11, 5.71, 41.04], [-0.7, 4.68, 39.7], [7.11, 5.71, 38.25], [-0.7, 4.68, 36.91], [7.11, 5.71, 35.57], [-0.71, 4.68, 34.12], [7.11, 5.71, 32.78], [-0.69, 4.67, 31.45], [7.12, 5.69, 29.99], [-0.68, 4.69, 28.74], [7.13, 5.67, 27.36], [7.3, 0.57, 50.55], [5.3, 1.6, 49.24], [7.3, 0.57, 47.92], [5.3, 1.6, 46.47], [7.29, 0.57, 45.17], [5.29, 1.6, 43.83], [7.29, 0.57, 42.38], [5.29, 1.6, 41.04], [7.29, 0.57, 39.7], [5.29, 1.6, 38.25], [7.29, 0.57, 36.91], [5.29, 1.6, 35.57], [7.29, 0.57, 34.12], [5.29, 1.6, 32.78], [7.29, 0.58, 31.47], [5.31, 1.61, 29.97], [7.3, 0.57, 28.7], [5.27, 1.25, 27.27], [1.12, 8.8, 50.55], [2.39, 0.57, 49.24], [1.12, 8.8, 47.92], [2.39, 0.57, 46.47], [1.11, 8.8, 45.17], [2.39, 0.57, 43.83], [1.11, 8.8, 42.38], [2.39, 0.57, 41.04], [1.11, 8.8, 39.7], [2.39, 0.57, 38.25], [1.11, 8.8, 36.91], [2.39, 0.57, 35.57], [1.11, 8.8, 34.12], [2.39, 0.57, 32.78], [1.11, 8.8, 31.47], [2.37, 0.6, 30.0], [1.09, 8.76, 28.82], [2.4, 0.63, 27.41], [-1.79, 7.77, 50.55], [6.03, 8.8, 49.24], [-1.79, 7.77, 47.92], [6.02, 8.8, 46.47], [-1.8, 7.77, 45.17], [6.02, 8.8, 43.83], [-1.8, 7.77, 42.38], [6.02, 8.8, 41.04], [-1.8, 7.77, 39.7], [6.02, 8.8, 38.25], [-1.8, 7.77, 36.91], [6.02, 8.8, 35.57], [-1.8, 7.77, 34.12], [6.02, 8.8, 32.78], [-1.8, 7.77, 31.46], [6.04, 8.83, 30.0], [-1.81, 7.78, 28.69], [5.9, 8.7, 27.26]], "relaxed_positions_A": [[0.89, 4.56, 7.05], [4.71, 0.27, 7.11], [4.1, 2.51, 7.12], [7.11, 6.4, 7.25], [1.66, 2.4, 7.34], [4.95, 6.99, 7.31], [2.65, 7.5, 7.33], [-0.66, 2.12, 7.59], [-1.37, 4.48, 7.5], [2.57, 0.05, 7.66], [1.82, 5.77, 8.83], [5.63, 8.33, 8.99], [5.63, 0.94, 9.08], [4.32, 5.66, 9.04], [4.75, 3.27, 9.22], [-1.8, 7.83, 9.12], [7.13, 3.61, 9.31], [2.26, 3.37, 9.36], [-0.55, 5.78, 9.31], [8.03, 1.32, 9.43], [-0.79, 9.17, 10.91], [4.72, 7.08, 11.01], [2.24, 6.9, 10.97], [-0.53, 2.46, 11.13], [-1.62, 4.64, 11.21], [4.9, 0.01, 11.21], [7.09, 6.81, 11.26], [4.31, 2.36, 11.42], [1.83, 2.19, 11.42], [7.34, 0.05, 11.51], [-1.45, 7.97, 12.96], [7.1, 3.46, 13.04], [4.31, 5.95, 13.05], [-0.55, 5.64, 13.12], [1.82, 6.05, 13.19], [8.37, 1.42, 13.19], [2.23, 3.67, 13.26], [0.9, 8.36, 13.34], [0.9, 0.9, 13.35], [4.72, 3.6, 13.42], [4.17, 9.25, 14.9], [7.99, 4.76, 14.97], [-2.49, 7.17, 14.99], [4.06, 2.02, 15.11], [4.91, 6.94, 15.2], [1.64, 2.31, 15.2], [-0.78, 2.61, 15.29], [2.49, 6.72, 15.41], [1.82, 9.12, 15.42], [5.65, 4.64, 15.5], [8.37, 1.02, 16.97], [2.38, 3.73, 17.04], [-0.9, 5.52, 17.06], [1.04, 0.95, 17.13], [-1.82, 7.83, 17.2], [4.72, 3.21, 17.2], [0.55, 8.24, 17.27], [5.5, 7.94, 17.34], [5.99, 1.17, 17.36], [1.45, 5.92, 17.43], [5.76, 4.56, 18.9], [1.45, 2.45, 18.98], [8.77, 2.27, 18.99], [2.72, 7.07, 19.11], [4.91, 0.0, 19.2], [-1.64, 4.63, 19.2], [3.82, 2.18, 19.29], [-2.23, 6.98, 19.41], [5.09, 6.81, 19.43], [0.78, 4.7, 19.5], [5.14, 3.33, 21.1], [0.57, 8.08, 21.1], [0.95, 1.27, 21.02], [5.93, 0.99, 21.15], [8.3, 1.37, 21.14], [1.83, 6.03, 21.2], [5.49, 8.24, 21.34], [7.55, 3.78, 21.28], [4.2, 5.54, 21.5], [-1.84, 8.22, 21.39], [0.77, 4.69, 22.91], [4.65, 0.1, 22.98], [3.73, 2.47, 22.8], [7.31, 6.68, 23.16], [1.43, 2.31, 23.19], [4.9, 6.96, 23.3], [2.55, 7.29, 23.26], [8.95, 2.03, 23.31], [8.15, 4.42, 23.43], [2.31, 0.04, 23.41], [1.79, 5.7, 24.87], [5.73, 8.51, 25.47], [5.3, 1.03, 25.48], [4.15, 5.41, 25.39], [4.45, 3.14, 24.95], [-1.83, 7.97, 25.08], [6.35, 3.1, 23.75], [1.82, 3.4, 25.41], [0.06, 6.87, 25.62], [7.6, 1.15, 24.95], [6.19, 3.66, 50.61], [4.19, 4.69, 49.3], [6.19, 3.66, 47.98], [4.19, 4.69, 46.53], [6.19, 3.66, 45.22], [4.19, 4.69, 43.89], [6.19, 3.66, 42.43], [4.19, 4.69, 41.1], [6.19, 3.66, 39.76], [4.19, 4.68, 38.3], [6.19, 3.66, 36.97], [4.19, 4.69, 35.63], [6.19, 3.66, 34.17], [4.19, 4.69, 32.84], [6.17, 3.66, 31.49], [4.16, 4.69, 29.99], [6.14, 3.64, 28.73], [4.23, 5.19, 27.23], [3.28, 2.63, 50.61], [1.28, 3.66, 49.3], [3.28, 2.63, 47.98], [1.28, 3.66, 46.53], [3.28, 2.63, 45.22], [1.28, 3.66, 43.89], [3.28, 2.63, 42.43], [1.28, 3.66, 41.1], [3.28, 2.63, 39.76], [1.28, 3.66, 38.3], [3.28, 2.63, 36.97], [1.28, 3.66, 35.63], [3.28, 2.63, 34.17], [1.28, 3.66, 32.84], [3.29, 2.65, 31.49], [1.32, 3.64, 29.95], [3.36, 2.62, 28.71], [1.43, 3.39, 27.19], [0.37, 1.6, 50.61], [8.19, 2.63, 49.3], [0.37, 1.6, 47.98], [8.19, 2.63, 46.53], [0.37, 1.6, 45.22], [8.19, 2.63, 43.89], [0.37, 1.6, 42.43], [8.19, 2.63, 41.1], [0.37, 1.6, 39.76], [8.19, 2.63, 38.3], [0.37, 1.6, 36.97], [8.19, 2.63, 35.63], [0.37, 1.6, 34.17], [8.19, 2.63, 32.84], [0.36, 1.64, 31.49], [8.16, 2.64, 30.0], [0.35, 1.6, 28.72], [8.2, 2.79, 27.34], [5.1, 6.74, 50.61], [3.1, 7.77, 49.3], [5.1, 6.74, 47.98], [3.1, 7.77, 46.53], [5.1, 6.74, 45.22], [3.1, 7.77, 43.89], [5.09, 6.74, 42.43], [3.1, 7.77, 41.1], [5.1, 6.74, 39.76], [3.1, 7.77, 38.3], [5.1, 6.74, 36.97], [3.1, 7.77, 35.63], [5.09, 6.74, 34.17], [3.1, 7.77, 32.84], [5.11, 6.73, 31.5], [3.09, 7.76, 30.13], [5.11, 6.77, 28.88], [3.08, 7.8, 27.56], [2.19, 5.72, 50.61], [0.19, 6.74, 49.3], [2.19, 5.72, 47.98], [0.19, 6.74, 46.53], [2.19, 5.71, 45.22], [0.19, 6.74, 43.89], [2.19, 5.71, 42.43], [0.19, 6.74, 41.1], [2.19, 5.71, 39.76], [0.19, 6.74, 38.3], [2.19, 5.71, 36.97], [0.19, 6.74, 35.63], [2.19, 5.71, 34.17], [0.19, 6.74, 32.84], [2.18, 5.68, 31.5], [0.17, 6.73, 30.07], [2.16, 5.72, 28.67], [0.14, 6.82, 27.41], [-0.72, 4.69, 50.61], [7.1, 5.71, 49.3], [-0.72, 4.69, 47.98], [7.1, 5.71, 46.53], [-0.72, 4.69, 45.22], [7.09, 5.71, 43.89], [-0.72, 4.68, 42.43], [7.1, 5.71, 41.1], [-0.72, 4.69, 39.76], [7.09, 5.71, 38.3], [-0.72, 4.69, 36.97], [7.09, 5.71, 35.63], [-0.72, 4.68, 34.17], [7.1, 5.71, 32.84], [-0.7, 4.66, 31.48], [7.12, 5.69, 30.04], [-0.69, 4.69, 28.75], [7.09, 5.64, 27.4], [7.28, 0.57, 50.61], [5.28, 1.6, 49.3], [7.28, 0.57, 47.98], [5.28, 1.6, 46.53], [7.28, 0.57, 45.22], [5.28, 1.6, 43.89], [7.28, 0.57, 42.43], [5.28, 1.6, 41.1], [7.28, 0.57, 39.76], [5.28, 1.6, 38.3], [7.28, 0.57, 36.97], [5.28, 1.6, 35.63], [7.28, 0.57, 34.17], [5.28, 1.6, 32.84], [7.29, 0.59, 31.5], [5.3, 1.59, 30.04], [7.28, 0.56, 28.75], [5.26, 1.24, 27.3], [1.1, 8.8, 50.61], [2.37, 0.57, 49.3], [1.1, 8.8, 47.98], [2.37, 0.57, 46.53], [1.1, 8.8, 45.22], [2.37, 0.57, 43.89], [1.1, 8.8, 42.43], [2.37, 0.57, 41.1], [1.1, 8.8, 39.76], [2.37, 0.57, 38.3], [1.1, 8.8, 36.97], [2.37, 0.57, 35.63], [1.1, 8.8, 34.17], [2.37, 0.57, 32.84], [1.08, 8.8, 31.51], [2.34, 0.6, 30.08], [1.07, 8.78, 28.87], [2.4, 0.61, 27.51], [-1.81, 7.77, 50.61], [6.01, 8.8, 49.3], [-1.81, 7.77, 47.98], [6.01, 8.8, 46.53], [-1.81, 7.77, 45.22], [6.0, 8.8, 43.89], [-1.81, 7.77, 42.43], [6.0, 8.8, 41.1], [-1.81, 7.77, 39.76], [6.0, 8.8, 38.3], [-1.81, 7.77, 36.97], [6.0, 8.8, 35.63], [-1.81, 7.77, 34.17], [6.0, 8.8, 32.84], [-1.82, 7.77, 31.5], [6.02, 8.83, 30.06], [-1.84, 7.77, 28.75], [5.86, 8.66, 27.31]], "largest_force_eV_per_A": 0.062}, "notes_on_the_results": {"warnings": ["The slab of OsAl₂ carries a field, by which its levels are put 0.13 eV higher at the interface than in its middle. The values are less sure for that.", "Alone, the slab of OsAl₂ has states deep in its gap, as a face that isn't fully reconstructed does. Its bare levels, the dipole and the work may therefore be far from a real surface's, and so may the line-up where the crystals hardly bond.", "The joined cell has next to no gap in r²SCAN, so the offsets depend on how the states there are filled.", "The joined cell has rearranged, moving an atom of O in La₂O₃ by 1.8 Å, and another search could end elsewhere."]}, "run_times": ["structure search with the learned potential PET-MAD and D3 (262 atoms): 490 s on 16 vCPUs (AMD EPYC).", "r²SCAN+rVV10 potentials and edges of a bulk crystal in our DFT code, 2 runs (3 to 40 atoms): 3 to 14 s each on 16 vCPUs (AMD EPYC).", "HSE06 band edges of a bulk crystal in our DFT code (40 atoms): 18 s on 60 vCPUs (AMD EPYC).", "HSE06 band edges of a bulk crystal in our DFT code (3 atoms): 5 s on 16 vCPUs (AMD EPYC).", "r²SCAN+rVV10 relaxation of a slab in our DFT code, 5 runs (100 to 262 atoms): 93 to 1,368 s each on 16 vCPUs (AMD EPYC, Intel Xeon).", "r²SCAN+rVV10 single point of a slab in our DFT code, 5 runs (100 to 262 atoms): 49 to 437 s each on 16 vCPUs (Intel Xeon)."]}